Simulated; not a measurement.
{"formula": "(NO2)RuF6", "space_group": "Cmmm", "property": "magnetic ground state among collinear orders", "method": {"name": "r²SCAN+rVV10", "program": "dft", "known_error": "On insulators without a U in our tests, it told rightly whether a magnet has a net moment or is an antiferromagnet in 124 of 135, missed measured ordered moments by 0.4 μB on average, and gave an order to 9 of 22 that really have none. Its competing phases and elements may have used any of our builds. Put on one zero, their energies agreed within 0.13 meV per atom in nine of ten, but about one magnetic run in fifty ended in another state."}, "notes": ["The moments are spins alone, and a site's is that within a sphere whose radius is about 0.4 of its atom's shortest bond. That holds only a third to three quarters of a 4d or 5d ion's spin.", "A label such as F1 counts that element's sites, in the structure's order.", "Without a U, the gap in r²SCAN+rVV10 of a compound with moments on an open d shell can be several times too narrow."], "caution": "Some of these results are doubtful; see the notes after them.", "structure": {"cell": {"a": 6.665, "b": 6.817, "c": 5.479}, "sites": [["Ru", "2a", 0, 0, 0], ["N", "2c", 0.5, 0, 0.5], ["O", "4h", 0.3327, 0, 0.5], ["F", "4g", 0.279, 0, 0], ["F", "8n", 0, 0.1909, 0.2449]], "relaxed_in": "r²SCAN+rVV10", "starting_structure": "a guess, made by putting other elements into another crystal's structure, and relaxing or resizing it with learned potentials"}, "values": {"magnetic_order": "antiferromagnetic", "kind_of_order_is_decided_in_this_method": true, "net_moment_μB_per_formula_unit": 0.0, "site_moments_μB": {"Ru": [1.61, -1.61], "F1": [0.13, -0.13], "F2": [0.11, -0.11]}, "list_of_orders": [{"order": "the ground state's order (spins opposed in all of the Ru–Ru pairs at 4.77 Å, all at 5.48 Å and none at 6.67 Å)", "energy_meV_per_magnetic_atom": -4.1}, {"order": "spins opposed in half of the Ru–Ru pairs at 4.77 Å, all at 5.48 Å and all at 6.67 Å", "energy_meV_per_magnetic_atom": -3.2}, {"order": "spins opposed in half of the Ru–Ru pairs at 4.77 Å, all at 5.48 Å and none at 6.67 Å", "energy_meV_per_magnetic_atom": -3.0}, {"order": "spins opposed in all of the Ru–Ru pairs at 4.77 Å, none at 5.48 Å and none at 6.67 Å", "energy_meV_per_magnetic_atom": -2.2}, {"order": "parallel spins", "energy_meV_per_magnetic_atom": 0}]}, "ground_state": {"method": "r²SCAN+rVV10", "program": "dft", "energy_above_hull_meV_per_atom": 0}, "notes_on_the_results": {"notes": ["By their coarse meshes of k-points, the list's energies can be several meV off.", "Spins are opposed in all of the Ru–Ru pairs at 4.77 Å and in all at 5.48 Å.", "This is the lowest state found from eight collinear starts. The list's distances and energies, per Ru, are from rougher runs with fewer k-points, on the structure relaxed from parallel spins. With the two compared states relaxed and with the full k-points, this state lies 4.1 meV per Ru below parallel spins. The list leaves out further states, from −1.9 up.", "The ground state leaves out spin–orbit coupling, which is strong on Ru, and can change or remove the moments, and with them the order and any gap."]}}